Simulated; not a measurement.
{"formula": "NaAtBr2", "space_group": "R-3m", "property": "phonon-limited carrier mobility", "of": {"carriers": "electrons"}, "method": {"name": "An attempt at the iterated Boltzmann equation with all phonons and electron–phonon matrix elements in PBEsol at the structure given, dipoles and quadrupoles included, on bands that our own script fitted to HSE06's, with spin–orbit coupling in the bands but not in the permittivities", "program": "ABINIT 10.8.3, and our DFT code for HSE06's bands", "known_error": "In our tests it found imaginary phonons in several crystals that exist at 300 K, among them halides of silver and thallium, and cubic perovskites."}, "notes": ["The remaining notes are on the crystal's structure and ground state.", "Nearly all the compounds of At from which the hull is built are copies of like elements' compounds, so a missing competing phase is likelier than usual.", "Spin–orbit coupling, left out unless a result names it, is strong in At. In our r²SCAN tests it raised four astatides' formation energies by 0.2 eV per At atom, lowered KAtF₄'s by as much, and narrowed the astatides' gaps by up to 0.9 eV.", "The ground state's two gaps alone don't show whether spin–orbit coupling has inverted the bands.", "With spin–orbit coupling a gap in r²SCAN+rVV10 is usually too narrow, unless the bands are inverted, so it needn't be nearer the real one than the gap without."], "caution": "Some of these results are doubtful; see the notes after them.", "values": {"drift_mobility_300K_cm2_per_V_s": null}, "structure": {"cell": {"a": 4.455, "c": 25.365}, "sites": [["Na", "3a", 0, 0, 0], ["At", "3b", 0, 0, 0.5], ["Br", "6c", 0, 0, 0.3901]], "relaxed_in": "r²SCAN+rVV10", "starting_structure": "a guess, made by putting other elements into another crystal's structure, with its cell estimated from like compounds, by learned potentials and a fit to DFT's volumes"}, "ground_state": {"method": "r²SCAN+rVV10", "program": "our DFT code", "energy_above_hull_meV_per_atom": 48, "magnetic_order": "none"}, "notes_on_the_results": {"notes": ["No value is given, since with spin–orbit coupling, PBEsol leaves only 0.22 eV between the valence and conduction states at the band edge, and may even have them in the wrong order, and since the crystal has imaginary phonons in PBEsol at this structure, which wasn't relaxed in PBEsol. The crystal may distort, or be held by its atoms' own motion, or PBEsol may be wrong at this structure. The valleys that are named are PBEsol's, so their places and number may be wrong, above all if it inverts the bands.", "The run's numbers follow all the same, and may be far off. Its mobility at 300 K came out at 22 cm²/(V s) as a mean over directions, with 9.8 in the basal plane and 46 along c. The imaginary phonons, which reach about 0.83i meV, are left out of the scattering. Real phonons near zero energy scatter too strongly, since nothing here stiffens them as the atoms' own motion would at 300 K.", "The electrons lie in one valley at the zone-boundary point k = (0, 0, 1.5) in the cell's reciprocal vectors.", "Averaged over the electrons at 300 K, their conductivity mass is 0.54 mₑ as a mean over directions and their density-of-states mass 0.90 mₑ. The mobility and that conductivity mass imply that they lose their momentum every 6.7 fs.", "With PBEsol's gap widened by 1.17 eV, and without spin–orbit coupling, the electronic permittivity is 3.5 as a mean over directions. The highest phonon has 24 meV.", "With a third as many wavevectors for the carriers, the mobility is 13% higher, so a finer mesh would probably lower it further.", "The remaining notes are on the crystal's structure and ground state.", "At its size, the gap in r²SCAN+rVV10 is typically 20 to 40% too narrow, by our tests, and can be under half the real one."]}, "run_times": {"this_property": ["ABINIT, PBEsol search for band valleys with its ground state (4 atoms, bands with spin–orbit coupling): 11 min on 32 vCPUs (AMD EPYC).", "ABINIT, PBEsol DFPT electron–phonon coupling with its ground state and iterative Boltzmann mobilities, completed despite an imaginary phonon (4 atoms, 4×4×4 q-mesh, k-meshes up to 32×32×32 near the band edge, bands with spin–orbit coupling): 94 min on 60 vCPUs (Intel Xeon)."]}}